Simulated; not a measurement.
{"material": "P6₃/mmc Ti₂GaN(10-11) on F-43m BAs(110)", "family": "metals on semiconductors and insulators", "design": {"substrate": "BAs", "film": "Ti2GaN", "fit": 1}, "method": "One abrupt interface between two stoichiometric slabs in vacuum, at 0 K, with the film strained to the substrate. Indices are on the axes of each space group's standard setting. Each crystal was relaxed beforehand in r²SCAN+rVV10 in VASP. The learned potential PET-MAD ranked its faces and endings, and with D3 chose the arrangement, and but for magnetic metals and some other magnets set the film's thinning and inner displacements and each slab's far face, which DFT holds as they are. r²SCAN+rVV10 in our DFT code (PAW, 480 eV, dipole correction) relaxed up to 6 Å on each side of the interface, and the same atoms of each slab alone, for up to three pairs of endings. The values are those of the pair with the highest work of separation less the cost of its two cuts, which is the potential's less what the bare slabs gain in DFT. Band edges are those of the unstrained bulk crystals in HSE06, plus any spin–orbit shift from r²SCAN in VASP, lined up by the atoms' potentials in each slab's middle, and followed to the interface along any field there.", "check_against_measurements": {"summary": "The barriers were compared with published measurements on 249 pairs, whatever face was measured and with a pair's two barriers related by its measured gap, and were 0.45 eV off for electrons and 0.53 for holes (root mean square), with the largest misses on wide gaps. Their differences between two substrates under one metal beat predicting none, though for electrons only narrowly without the gaps of over 5 eV, but those between two metals on one substrate didn't: they were 0.44 eV off against 0.38, though 70% of those measured at 0.2 eV or more had the right sign. The works were compared with those of 62 pairs, mostly from liquid drops on ceramics or glass and then raised by 28% (the median by which the solid metals' calculated surface energies exceed their liquids' measured surface tensions), and were 0.76 J/m² too high on average, most of all on nitrides, SiC and diamond, and their differences were worse than predicting none (1.04 against 0.54 J/m²). The dipole is unchecked. Where two metals' barriers were calculated to differ by 0.65 eV or more, the measured difference was typically a third of that, so a ranking of metals is the calculation's, and may not hold in real contacts. The 25 electron barriers that were calculated at 0.6 eV or less, with 1.5 eV or more for holes, were 0.5 eV too low on average. About a fifth of the library was added after this comparison: most of its magnets, ordered alloys and semimetals, every crystal of over 24 atoms, and those with Pr, Nd or a noble gas. Eleven electron barriers with those metals, seven of them Cr's, were then 0.77 eV off, or 0.43 without Cr on BN, which was 2.2 eV too low. Three more were stopped unfinished.", "properties": {"electron barrier": {"bar": "missed, with an error in a change of substrate of 0.63 eV, against a bar of 0.40 and 1.31 for predicting no change", "least_change_taken_as_resolved": "0.65 eV"}, "hole barrier": {"bar": "missed, with an error in a change of substrate of 0.80 eV, against a bar of 0.40 and 1.71 for predicting no change", "least_change_taken_as_resolved": "0.8 eV"}}, "failed": {"a barrier's change between two metals on one substrate": "an error of 0.44 eV, against a bar of 0.40 and 0.38 for predicting no change", "work of separation": "an error in a change of 1.04 J/m², against a bar of 0.45 and 0.54 for predicting no change"}}, "known_limit": "Against measurements of liquid metals on crystals with a gap, this method's works of separation did worse than predicting no change. They are those of ideal, clean faces, and can be many times the measured ones, above all on diamond, SiC and nitrides. Our DFT code often warns that a k-mesh, which is shifted off Γ, lacks the crystal's symmetry. For 107 bulk crystals with that warning, the HSE06 gaps were within 0.1 eV of VASP's. Its effect on the slabs is untested.", "warnings": ["Nothing tests how far the two crystals would react in time, or whether this interface could be grown. Other faces, endings or oxygen contents can give very different values."], "substrate": {"formula": "BAs", "space_group": "F-43m", "lattice_lengths_A": [4.78, 4.78, 4.78], "face": "(110)", "cells_in_the_ending": 1, "outer_planes_before_relaxing": "BAs, BAs at 1.7 Å", "on_the_relaxed_bare_face": "each element's outermost atom lies at a depth of 0.0 Å for As and 0.5 Å for B", "hse06_gap_eV": 1.75, "r2scan_rvv10_gap_without_spin_orbit_coupling_eV": 1.34, "spin_orbit_coupling_included": true, "bare_ionisation_energy_eV": 5.45, "bare_electron_affinity_eV": 3.69}, "film": {"formula": "Ti2GaN", "space_group": "P6_3/mmc", "lattice_lengths_A": [2.993, 2.993, 13.243], "face": "(10-11)", "cells_in_the_ending": 1, "outer_planes_before_relaxing": "Ga, Ti at 0.4 Å, TiN at 1.0 Å, Ti at 1.3 Å", "on_the_relaxed_bare_face": "each element's outermost atom lies at a depth of 0.0 Å for Ga, 0.4 Å for Ti and 0.8 Å for N", "note": "The lattice lengths are the unstrained crystal's, and the bare levels the strained film's.", "bare_work_function_eV": 3.99}, "fit": "2 cells of Ti₂GaN(10-11) on 5 of BAs(110), with [1-210] along [1-1-2], in 80.8 Å² and 220 atoms; the film is strained by +2.9% and −2.8% in the plane and +0.0% along its normal", "values": {"electron_barrier_eV": 1.27, "hole_barrier_eV": 0.48, "work_of_separation_J_per_m2": 2.06, "shortest_distance_across_A": 2.12, "interface_dipole_eV": -0.97}, "standard_errors": {}, "definitions": {"electron_barrier_eV": "The substrate's conduction edge less the Fermi level.", "hole_barrier_eV": "The Fermi level less the substrate's valence edge.", "work_of_separation_J_per_m2": "The energy to part the interface into two relaxed slabs, with the film still strained.", "shortest_distance_across_A": "The shortest distance between an atom of the substrate and one of the film.", "interface_dipole_eV": "How far joining raises the film's levels against the substrate's, from where a common vacuum level puts them."}, "search": ["the learned potential PET-MAD, with D3's dispersion, relaxed 32 placings of 2 pairs of endings, and has a work of separation of 2.36 J/m² for this one", "BAs ends, before relaxing and in one cell of its face, in BAs, BAs at 1.7 Å", "Ti₂GaN ends, before relaxing and in one cell of its face, in Ga, Ti at 0.4 Å, TiN at 1.0 Å, Ti at 1.3 Å"], "other_endings": ["in the same DFT with Ti₂GaN ending in GaN, Ti at 0.6 Å, TiN at 1.2 Å, Ti at 1.5 Å, which ranks 0.56 J/m² behind: electron barrier 1.22 eV, hole barrier 0.53 eV, dipole −0.46 eV and work of separation 1.50 J/m², with a bare work function of 4.45 eV for Ti₂GaN and N–B nearest across (its joined cell's furthest atom, of Ga, moved 0.66 Å)"], "bonding": "shortest distance across 2.12 Å (Ti–B, the film's atom first); contacts within 1.17 times their covalent radii and 0.7 Å of both atoms' shortest: Ti–B 7.4 per nm² at 2.12–2.59 Å, Ga–B 1.2 per nm² at 2.22 Å, Ga–As 2.5 per nm² at 2.53–2.70 Å, Ti–As 11.1 per nm² at 2.60–2.85 Å", "structure": {"cell_A": [[3.38, 4.78, 0.0], [-10.141, 9.561, 0.0], [0.0, 0.0, 50.4]], "symbols": "B As B As B As B As B As B As B As B As B As B As B As B As B As B As B As B As B As B As B As B As B As B As B As B As B As B As B As B As B As B As B As B As B As B As B As B As B As B As B As B As B As B As B As B As B As B As B As B As B As B As B As B As B As B As B As B As B As B As B As B As B As B As B As B As B As B As B As B As B As B As N Ga Ti Ti N Ti Ti Ga N Ga Ti Ti N Ti Ti Ga N Ga Ti Ti N Ti Ti Ga N Ga Ti Ti N Ti Ti Ga N Ga Ti Ti N Ti Ti Ga N Ga Ti Ti N Ti Ti Ga N Ga Ti Ti N Ti Ti Ga N Ga Ti Ti N Ti Ti Ga N Ga Ti Ti N Ti Ti Ga N Ga Ti Ti N Ti Ti Ga", "substrate_atoms": 140, "positions_from_the_learned_potential_A": [[-5.07, 11.68, 7.97], [-6.76, 10.68, 7.44], [-6.76, 14.34, 9.27], [-8.45, 8.39, 9.29], [-5.07, 11.94, 10.99], [-6.76, 10.75, 10.97], [-6.76, 9.56, 12.66], [-8.45, 8.37, 12.66], [-5.07, 11.95, 14.35], [-6.76, 10.76, 14.35], [-6.76, 9.56, 16.04], [-8.45, 8.37, 16.04], [-5.07, 11.95, 17.74], [-6.76, 10.76, 17.74], [3.38, 4.78, 19.43], [-8.45, 8.37, 19.43], [-5.07, 11.95, 21.12], [-6.76, 10.76, 21.12], [-6.76, 9.56, 22.81], [-8.45, 8.37, 22.81], [-5.07, 11.95, 24.5], [-6.76, 10.76, 24.5], [-6.78, 9.57, 26.19], [-8.47, 8.39, 26.15], [-5.09, 11.94, 27.77], [-6.79, 10.76, 27.91], [-6.78, 9.63, 29.69], [-8.38, 8.21, 29.54], [-1.69, 6.9, 7.97], [-3.38, 5.9, 7.44], [-3.38, 9.56, 9.27], [-1.69, 8.39, 9.29], [-1.69, 7.16, 10.99], [-3.38, 5.97, 10.97], [-3.38, 4.78, 12.66], [-1.69, 8.37, 12.66], [-1.69, 7.17, 14.35], [-3.38, 5.98, 14.35], [-3.38, 4.78, 16.04], [-1.69, 8.37, 16.04], [-1.69, 7.17, 17.74], [-3.38, 5.98, 17.74], [-3.38, 9.56, 19.43], [-1.69, 8.37, 19.43], [-1.69, 7.17, 21.12], [-3.38, 5.98, 21.12], [-3.38, 4.78, 22.81], [-1.69, 8.37, 22.81], [-1.69, 7.17, 24.5], [-3.38, 5.98, 24.5], [-3.36, 4.77, 26.14], [-1.67, 8.38, 26.14], [-1.64, 7.15, 27.77], [-3.35, 6.02, 27.78], [-3.31, 4.84, 29.37], [-1.73, 8.45, 29.37], [-5.07, 6.9, 7.97], [-3.38, 10.68, 7.44], [-6.76, 9.56, 9.27], [-5.07, 8.39, 9.29], [-5.07, 7.16, 10.99], [-3.38, 10.75, 10.97], [-3.38, 9.56, 12.66], [-5.07, 8.37, 12.66], [-5.07, 7.17, 14.35], [-3.38, 10.76, 14.35], [-3.38, 9.56, 16.04], [-5.07, 8.37, 16.04], [-5.07, 7.17, 17.74], [-3.38, 10.76, 17.74], [-6.76, 9.56, 19.43], [-5.07, 8.37, 19.43], [-5.07, 7.17, 21.12], [-3.38, 10.76, 21.12], [-3.38, 9.56, 22.81], [-5.07, 8.37, 22.81], [-5.07, 7.17, 24.5], [-3.38, 10.76, 24.5], [-3.38, 9.55, 26.16], [-5.08, 8.39, 26.15], [-5.1, 7.16, 27.79], [-3.41, 10.79, 27.8], [-3.47, 9.59, 29.41], [-5.12, 8.4, 29.42], [-8.45, 11.68, 7.97], [-0.0, 1.12, 7.44], [-0.0, 4.78, 9.27], [1.69, 3.61, 9.29], [-8.45, 11.94, 10.99], [0.0, 1.19, 10.97], [0.0, 0.0, 12.66], [1.69, 3.59, 12.66], [1.69, 2.39, 14.35], [-0.0, 1.2, 14.35], [0.0, 0.0, 16.04], [1.69, 3.59, 16.04], [-8.45, 11.95, 17.74], [-0.0, 1.2, 17.74], [-0.0, 4.78, 19.43], [1.69, 3.59, 19.43], [1.69, 2.39, 21.12], [-0.0, 1.2, 21.12], [0.0, 0.0, 22.81], [1.69, 3.59, 22.81], [1.69, 2.39, 24.5], [-0.0, 1.2, 24.5], [3.37, 4.78, 26.21], [1.68, 3.57, 26.2], [1.67, 2.38, 27.9], [0.02, 1.13, 27.99], [-6.68, 14.22, 29.7], [1.67, 3.52, 29.67], [-1.69, 2.12, 7.97], [-0.0, 5.9, 7.44], [-3.38, 4.78, 9.27], [-1.69, 3.61, 9.29], [-1.69, 2.38, 10.99], [0.0, 5.97, 10.97], [-0.0, 4.78, 12.66], [-1.69, 3.59, 12.66], [-1.69, 2.39, 14.35], [-0.0, 5.98, 14.35], [-0.0, 4.78, 16.04], [-1.69, 3.59, 16.04], [-1.69, 2.39, 17.74], [-0.0, 5.98, 17.74], [-3.38, 4.78, 19.43], [-1.69, 3.59, 19.43], [-1.69, 2.39, 21.12], [-0.0, 5.98, 21.12], [-0.0, 4.78, 22.81], [-1.69, 3.59, 22.81], [-1.69, 2.39, 24.5], [0.0, 5.98, 24.5], [0.0, 4.77, 26.21], [-1.67, 3.56, 26.21], [-1.68, 2.34, 27.92], [0.03, 5.94, 27.95], [-0.01, 4.78, 29.68], [-1.65, 3.53, 29.6], [-3.68, 10.02, 42.96], [-7.45, 11.03, 42.74], [1.72, 4.04, 42.35], [-3.85, 8.35, 42.16], [-0.18, 3.62, 41.96], [-4.91, 10.92, 41.77], [-0.33, 5.56, 41.26], [-1.36, 8.19, 40.94], [-4.99, 9.16, 40.66], [-6.93, 12.47, 40.34], [0.51, 3.13, 39.96], [-3.36, 9.79, 39.54], [0.28, 5.13, 39.36], [-6.18, 10.05, 39.18], [-1.62, 4.71, 38.73], [-2.61, 7.35, 38.37], [-4.55, 10.66, 38.1], [-8.18, 11.57, 37.9], [0.96, 4.65, 37.46], [-4.6, 8.89, 37.03], [-0.95, 4.23, 36.84], [-5.75, 11.53, 36.64], [-1.17, 6.21, 36.28], [-2.19, 8.8, 35.88], [-5.82, 9.78, 35.52], [2.41, 3.53, 35.33], [-0.28, 3.75, 34.97], [-4.21, 10.42, 34.38], [-0.46, 5.69, 34.35], [-7.01, 10.69, 34.0], [-0.71, 7.66, 33.83], [-3.38, 7.89, 33.43], [-5.46, 11.37, 32.87], [1.1, 2.68, 32.86], [0.11, 5.25, 32.3], [-5.5, 9.57, 31.84], [-0.12, 7.19, 31.94], [-6.71, 12.42, 31.46], [-1.9, 6.67, 31.25], [-2.87, 9.63, 31.53], [-5.37, 7.63, 42.96], [-9.14, 8.64, 42.74], [0.03, 1.65, 42.35], [-5.54, 5.95, 42.16], [1.51, 6.01, 41.96], [-6.6, 8.53, 41.77], [-2.02, 3.17, 41.26], [-3.05, 5.8, 40.94], [-6.68, 6.77, 40.66], [-8.62, 10.08, 40.34], [2.2, 5.52, 39.96], [-5.05, 7.4, 39.54], [-1.41, 2.74, 39.36], [-7.87, 7.66, 39.18], [0.07, 7.1, 38.73], [-4.3, 4.96, 38.37], [-6.24, 8.27, 38.1], [-6.49, 13.96, 37.9], [-0.73, 2.26, 37.46], [-6.29, 6.5, 37.03], [0.74, 6.62, 36.84], [-7.44, 9.14, 36.64], [-2.87, 3.83, 36.27], [-3.83, 6.5, 35.92], [-7.51, 7.39, 35.52], [0.72, 1.14, 35.32], [1.41, 6.14, 34.97], [-5.9, 8.04, 34.41], [-2.16, 3.31, 34.36], [-8.7, 8.3, 34.02], [-2.38, 5.3, 33.86], [-5.01, 5.5, 33.72], [-7.15, 8.98, 32.87], [2.8, 5.09, 32.84], [-1.6, 2.87, 32.37], [-7.29, 7.27, 31.76], [-1.82, 4.84, 32.01], [-8.45, 10.02, 31.43], [-3.63, 4.34, 31.41], [-4.59, 6.88, 31.37]], "relaxed_positions_A": [[-5.07, 11.68, 7.97], [-6.76, 10.68, 7.44], [-6.76, 14.34, 9.27], [-8.45, 8.39, 9.29], [-5.07, 11.94, 10.99], [-6.76, 10.75, 10.97], [-6.76, 9.56, 12.66], [-8.45, 8.37, 12.66], [-5.07, 11.95, 14.35], [-6.76, 10.76, 14.35], [-6.76, 9.56, 16.04], [-8.45, 8.37, 16.04], [-5.07, 11.95, 17.74], [-6.76, 10.76, 17.74], [3.38, 4.78, 19.43], [-8.45, 8.37, 19.43], [-5.07, 11.95, 21.12], [-6.76, 10.76, 21.12], [-6.76, 9.56, 22.81], [-8.45, 8.37, 22.81], [-5.07, 11.95, 24.5], [-6.76, 10.76, 24.5], [-6.77, 9.58, 26.2], [-8.47, 8.39, 26.17], [-5.08, 11.93, 27.8], [-6.78, 10.77, 27.92], [-6.77, 9.66, 29.7], [-8.35, 8.18, 29.59], [-1.69, 6.9, 7.97], [-3.38, 5.9, 7.44], [-3.38, 9.56, 9.27], [-1.69, 8.39, 9.29], [-1.69, 7.16, 10.99], [-3.38, 5.97, 10.97], [-3.38, 4.78, 12.66], [-1.69, 8.37, 12.66], [-1.69, 7.17, 14.35], [-3.38, 5.98, 14.35], [-3.38, 4.78, 16.04], [-1.69, 8.37, 16.04], [-1.69, 7.17, 17.74], [-3.38, 5.98, 17.74], [-3.38, 9.56, 19.43], [-1.69, 8.37, 19.43], [-1.69, 7.17, 21.12], [-3.38, 5.98, 21.12], [-3.38, 4.78, 22.81], [-1.69, 8.37, 22.81], [-1.69, 7.17, 24.5], [-3.38, 5.98, 24.5], [-3.36, 4.77, 26.15], [-1.66, 8.38, 26.14], [-1.64, 7.16, 27.77], [-3.35, 6.02, 27.78], [-3.28, 4.88, 29.4], [-1.72, 8.44, 29.39], [-5.07, 6.9, 7.97], [-3.38, 10.68, 7.44], [-6.76, 9.56, 9.27], [-5.07, 8.39, 9.29], [-5.07, 7.16, 10.99], [-3.38, 10.75, 10.97], [-3.38, 9.56, 12.66], [-5.07, 8.37, 12.66], [-5.07, 7.17, 14.35], [-3.38, 10.76, 14.35], [-3.38, 9.56, 16.04], [-5.07, 8.37, 16.04], [-5.07, 7.17, 17.74], [-3.38, 10.76, 17.74], [-6.76, 9.56, 19.43], [-5.07, 8.37, 19.43], [-5.07, 7.17, 21.12], [-3.38, 10.76, 21.12], [-3.38, 9.56, 22.81], [-5.07, 8.37, 22.81], [-5.07, 7.17, 24.5], [-3.38, 10.76, 24.5], [-3.37, 9.55, 26.16], [-5.08, 8.39, 26.16], [-5.09, 7.15, 27.79], [-3.4, 10.78, 27.82], [-3.46, 9.58, 29.44], [-5.12, 8.41, 29.43], [-8.45, 11.68, 7.97], [-0.0, 1.12, 7.44], [-0.0, 4.78, 9.27], [1.69, 3.61, 9.29], [-8.45, 11.94, 10.99], [0.0, 1.19, 10.97], [0.0, 0.0, 12.66], [1.69, 3.59, 12.66], [1.69, 2.39, 14.35], [0.0, 1.2, 14.35], [0.0, 0.0, 16.04], [1.69, 3.59, 16.04], [-8.45, 11.95, 17.74], [0.0, 1.2, 17.74], [0.0, 4.78, 19.43], [1.69, 3.59, 19.43], [1.69, 2.39, 21.12], [0.0, 1.2, 21.12], [0.0, 0.0, 22.81], [1.69, 3.59, 22.81], [1.69, 2.39, 24.5], [0.0, 1.2, 24.5], [3.37, 4.78, 26.23], [1.68, 3.57, 26.21], [1.67, 2.39, 27.92], [0.01, 1.13, 28.0], [-6.7, 14.19, 29.74], [1.65, 3.51, 29.68], [-1.69, 2.12, 7.97], [-0.0, 5.9, 7.44], [-3.38, 4.78, 9.27], [-1.69, 3.61, 9.29], [-1.69, 2.38, 10.99], [0.0, 5.97, 10.97], [0.0, 4.78, 12.66], [-1.69, 3.59, 12.66], [-1.69, 2.39, 14.35], [0.0, 5.98, 14.35], [0.0, 4.78, 16.04], [-1.69, 3.59, 16.04], [-1.69, 2.39, 17.74], [0.0, 5.98, 17.74], [-3.38, 4.78, 19.43], [-1.69, 3.59, 19.43], [-1.69, 2.39, 21.12], [0.0, 5.98, 21.12], [0.0, 4.78, 22.81], [-1.69, 3.59, 22.81], [-1.69, 2.39, 24.5], [0.0, 5.98, 24.5], [0.0, 4.78, 26.21], [-1.67, 3.55, 26.21], [-1.68, 2.35, 27.93], [0.02, 5.94, 27.96], [-0.03, 4.82, 29.73], [-1.64, 3.52, 29.63], [-3.71, 10.05, 42.98], [-7.47, 11.06, 42.76], [1.7, 4.08, 42.38], [-3.88, 8.38, 42.19], [-0.21, 3.66, 41.99], [-4.94, 10.96, 41.79], [-0.36, 5.59, 41.29], [-1.38, 8.22, 40.97], [-5.01, 9.2, 40.68], [-6.96, 12.51, 40.37], [0.49, 3.17, 39.99], [-3.39, 9.82, 39.57], [0.25, 5.16, 39.39], [-6.21, 10.08, 39.21], [-1.65, 4.75, 38.76], [-2.63, 7.38, 38.39], [-4.57, 10.7, 38.13], [-8.2, 11.61, 37.93], [0.94, 4.69, 37.49], [-4.63, 8.92, 37.06], [-0.97, 4.27, 36.86], [-5.77, 11.57, 36.67], [-1.19, 6.25, 36.28], [-2.22, 8.84, 35.91], [-5.85, 9.82, 35.55], [2.4, 3.55, 35.37], [-0.3, 3.78, 34.99], [-4.23, 10.45, 34.42], [-0.47, 5.71, 34.36], [-7.01, 10.71, 34.02], [-0.74, 7.7, 33.82], [-3.43, 7.91, 33.42], [-5.46, 11.39, 32.9], [1.1, 2.67, 32.92], [0.14, 5.23, 32.28], [-5.48, 9.56, 31.84], [-0.08, 7.17, 31.95], [-6.73, 12.45, 31.5], [-1.89, 6.66, 31.28], [-2.84, 9.59, 31.57], [-5.4, 7.66, 42.98], [-9.16, 8.67, 42.76], [0.01, 1.69, 42.38], [-5.57, 5.99, 42.19], [1.48, 6.05, 41.99], [-6.63, 8.57, 41.79], [-2.05, 3.2, 41.29], [-3.07, 5.83, 40.97], [-6.7, 6.81, 40.68], [-8.65, 10.12, 40.37], [2.18, 5.56, 39.99], [-5.08, 7.43, 39.57], [-1.44, 2.77, 39.39], [-7.9, 7.69, 39.21], [0.04, 7.14, 38.76], [-4.32, 4.99, 38.39], [-6.26, 8.31, 38.13], [-6.51, 14.0, 37.93], [-0.75, 2.3, 37.49], [-6.32, 6.53, 37.06], [0.72, 6.66, 36.86], [-7.46, 9.18, 36.67], [-2.9, 3.86, 36.27], [-3.85, 6.54, 35.95], [-7.54, 7.43, 35.55], [0.72, 1.16, 35.38], [1.39, 6.16, 34.99], [-5.92, 8.06, 34.44], [-2.19, 3.33, 34.37], [-8.72, 8.33, 34.03], [-2.4, 5.34, 33.86], [-5.03, 5.55, 33.74], [-7.15, 9.0, 32.91], [2.82, 5.11, 32.87], [-1.59, 2.86, 32.4], [-7.25, 7.24, 31.81], [-1.78, 4.82, 32.03], [-8.42, 10.02, 31.46], [-3.61, 4.33, 31.42], [-4.57, 6.85, 31.33]], "largest_force_eV_per_A": 0.045}, "run_times": ["structure search with the learned potential PET-MAD and D3 (220 atoms): 513 s on 16 vCPUs (AMD EPYC).", "r²SCAN+rVV10 potentials and edges of a bulk crystal in our DFT code (2 atoms): 4 s on 16 vCPUs (AMD EPYC).", "HSE06 band edges of a bulk crystal in our DFT code (2 atoms): 8 s on 16 vCPUs (Intel Xeon).", "r²SCAN+rVV10 relaxation of a slab in our DFT code, 5 runs (80 to 220 atoms): 183 to 2,534 s each on 16 vCPUs (Intel Xeon).", "r²SCAN+rVV10 single point of a slab in our DFT code, 5 runs (80 to 220 atoms): 90 to 1,402 s each on 16 vCPUs (Intel Xeon)."]}